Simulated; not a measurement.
{"title": "Ordered monolayers of R–OH (R = butyl) on bare Cu(100)", "method": "Plane-wave PAW DFT in VASP 6.6.1, at 0 K with no vibrations. rev-vdW-DF2 relaxed the structures, and r²SCAN+rVV10, optB88-vdW and BEEF-vdW are single points on those. The three vdW-DFs use VASP's recommended PAW datasets at 500 eV, and r²SCAN+rVV10 harder ones at 600 eV. The single points have real-space projectors, a dipole correction and on a metal a finer mesh of k-points than the relaxations. Smearing is Gaussian, of 0.15 eV on a metal and otherwise 0.03, and energies are extrapolated to none. At each density, rigid molecules with extended chains were packed from random starts, the learned potential PET-MAD-S with D3 relaxed and varied the best of those, and DFT relaxed the lowest few. The free molecule is the lowest of up to four conformers, with its chain extended.", "known_errors": "This kind of calculation missed our marks against measured monolayers, each of which was compared at its measured density, or else at the one with the lowest energy per molecule. For 33 layers the change of work function was off by 0.5 to 0.6 eV (69 to 87%, by the functional), mostly too negative, which is about as poor as guessing one value. Only 8 of those were measured from a clean face, and there rev-vdW-DF2 was off by 0.4 eV (56%). The tilts of 22 were off by 23° (109%), mostly too large. The thicknesses of 13 were off by 18%, and the densities of 18 by 19%, both mostly too small. The energies are unchecked. A second, harder search of 55 random layers found a packing over 0.1 eV lower for 3 of them, by up to 0.3 eV (16%). It moved their changes of work function, which depend strongly on the packing, by about 0.14 eV (12%) on average, and by up to 1.6 eV. Finer k-points moved 16 layers' energies by at most 0.02 eV (0.3% on average). The layer is a perfect crystal with at most three molecules in its cell, on a flat face. So small a cell can space the heads unevenly, which overstates a layer's crowding. A real layer has disordered chains, domains and pinholes, and may rebuild the face, as thiolates do on Cu, Ag and Au by binding adatoms. The search started from the stated form of the head, with acidic protons free to move, so another form may be lower. No barrier to forming the layer, or to its falling apart, was calculated. The energies leave out the entropy that a gas loses on binding, and any solvent, so they don't by themselves say which density forms. ", "face": {"name": "bare Cu(100)", "made": "The slab was cut from the bulk crystal, with 4 atomic layers. The lowest 2 are held at the bulk's places. It keeps the lattice constants of r²SCAN+rVV10, and was relaxed again in each layer's own cell."}, "molecule": {"formula": "C₄H₁₀O", "smiles": "OCCCC", "R": "butyl"}, "equation": "R–OH → RO* + ½ H₂", "notation": "* marks what is on the face, and a negative energy is downhill from the clean face and the gas. A tilt is from the face's normal, and the thickness runs from the clean face's highest atom to each molecule's highest, both other than H, and is averaged over the cell's molecules. The change of work function is that of the vacuum level over the face, against that under the slab.", "layers": [{"molecules_per_nm²": 5.26, "area_per_molecule_Å²": 19.0, "molecules_in_the_cell": 2, "k_points": "6×8", "energy_of_the_equation_per_molecule_eV": {"rev-vdW-DF2": -0.69, "r²SCAN+rVV10": -0.91, "optB88-vdW": -0.89, "BEEF-vdW": -0.29}, "energy_per_area_in_rev-vdW-DF2_eV_per_nm²": -3.6, "change_of_work_function_eV": {"rev-vdW-DF2": -1.3, "r²SCAN+rVV10": -1.3, "optB88-vdW": -1.25, "BEEF-vdW": -1.13}, "work_function_of_the_clean_slab_eV": {"rev-vdW-DF2": 4.81, "r²SCAN+rVV10": 4.67, "optB88-vdW": 4.83, "BEEF-vdW": 4.74}, "tilt_of_each_tail_degrees": [40, 40], "thickness_Å": 5.5, "gauche_bonds_within_the_cell's_tails": 0, "each_molecule's_bonds_to_the_face_Å": ["O–Cu 2.11, O–Cu 2.12, O–Cu 2.20, O–Cu 2.23", "O–Cu 1.97, O–Cu 1.98"], "packings_relaxed_with_the_potential": 78, "DFT's_other_packings_above_it_eV_per_molecule": [0.02, 0.03]}, {"molecules_per_nm²": 4.51, "area_per_molecule_Å²": 22.2, "molecules_in_the_cell": 2, "k_points": "5×7", "energy_of_the_equation_per_molecule_eV": {"rev-vdW-DF2": -0.7, "r²SCAN+rVV10": -0.9, "optB88-vdW": -0.89, "BEEF-vdW": -0.37}, "energy_per_area_in_rev-vdW-DF2_eV_per_nm²": -3.1, "change_of_work_function_eV": {"rev-vdW-DF2": -1.17, "r²SCAN+rVV10": -1.17, "optB88-vdW": -1.14, "BEEF-vdW": -1.0}, "work_function_of_the_clean_slab_eV": {"rev-vdW-DF2": 4.81, "r²SCAN+rVV10": 4.65, "optB88-vdW": 4.83, "BEEF-vdW": 4.73}, "tilt_of_each_tail_degrees": [43, 41], "thickness_Å": 5.4, "gauche_bonds_within_the_cell's_tails": 0, "each_molecule's_bonds_to_the_face_Å": ["O–Cu 1.97, O–Cu 1.99", "O–Cu 2.08, O–Cu 2.13, O–Cu 2.21, O–Cu 2.26"], "packings_relaxed_with_the_potential": 63, "DFT's_other_packings_above_it_eV_per_molecule": [0.01, 0.13]}, {"molecules_per_nm²": 3.94, "area_per_molecule_Å²": 25.4, "molecules_in_the_cell": 1, "k_points": "8×9", "energy_of_the_equation_per_molecule_eV": {"rev-vdW-DF2": -0.66, "r²SCAN+rVV10": -0.88, "optB88-vdW": -0.85, "BEEF-vdW": -0.3}, "energy_per_area_in_rev-vdW-DF2_eV_per_nm²": -2.6, "change_of_work_function_eV": {"rev-vdW-DF2": -1.33, "r²SCAN+rVV10": -1.35, "optB88-vdW": -1.34, "BEEF-vdW": -1.19}, "work_function_of_the_clean_slab_eV": {"rev-vdW-DF2": 4.81, "r²SCAN+rVV10": 4.66, "optB88-vdW": 4.82, "BEEF-vdW": 4.73}, "tilt_of_each_tail_degrees": [57], "thickness_Å": 4.9, "gauche_bonds_within_the_cell's_tails": 0, "each_molecule's_bonds_to_the_face_Å": ["O–Cu 2.12, O–Cu 2.16, O–Cu 2.16, O–Cu 2.23"], "packings_relaxed_with_the_potential": 59, "DFT's_other_packings_above_it_eV_per_molecule": [0.06, 0.06]}], "between_the_densities": {"molecules_per_nm²_with_the_lowest_energy_per_molecule": {"rev-vdW-DF2": 4.51, "r²SCAN+rVV10": 5.26, "optB88-vdW": 5.26, "BEEF-vdW": 4.51}, "one_density_is_within_0.05_eV_of_the_lowest_in_every_method": true, "energy_of_each_added_molecule_eV": {"from 3.94 to 4.51 per nm²": {"rev-vdW-DF2": -0.9, "r²SCAN+rVV10": -1.0, "optB88-vdW": -1.2, "BEEF-vdW": -0.9}, "from 4.51 to 5.26 per nm²": {"rev-vdW-DF2": -0.7, "r²SCAN+rVV10": -1.0, "optB88-vdW": -0.9, "BEEF-vdW": 0.2}}, "note": "An added molecule's energy is a small difference between two layers, which magnifies their errors several times."}, "structure_of_one_layer": {"molecules_per_nm²": 4.51, "cell_Å": [[-7.552, 2.518, 0.0], [-2.518, -5.035, 0.0], [0.0, 0.0, 30.0]], "atoms_Å": ["Cu -6.29 -1.26 1.00 held", "Cu -5.04 0.00 2.78 held", "Cu -3.78 1.28 4.67", "Cu -5.04 -2.56 6.44", "Cu -6.29 1.26 1.00 held", "Cu -7.55 -2.52 2.78 held", "Cu -6.29 -1.26 4.63", "Cu -5.03 0.03 6.45", "Cu -3.78 -1.26 1.00 held", "Cu -2.52 0.00 2.78 held", "Cu -3.80 -3.78 4.63", "Cu -2.52 -2.55 6.42", "Cu -3.78 1.26 1.00 held", "Cu -5.04 -2.52 2.78 held", "Cu -3.78 -1.25 4.57", "Cu -2.48 -0.02 6.46", "Cu -1.26 -1.26 1.00 held", "Cu 0.00 0.00 2.78 held", "Cu -8.80 -1.25 4.64", "Cu -7.56 0.08 6.49", "Cu -3.78 -3.78 1.00 held", "Cu -2.52 -2.52 2.78 held", "Cu -1.25 -1.28 4.64", "Cu -0.03 0.01 6.40", "Cu -8.81 -1.26 1.00 held", "Cu -7.55 0.00 2.78 held", "Cu -6.27 1.25 4.67", "Cu -7.60 -2.55 6.52", "O -4.69 3.80 7.94", "C -5.37 3.93 9.18", "C -5.06 5.28 9.82", "C -5.53 5.41 11.27", "C -5.19 6.77 11.86", "H -5.04 3.11 9.85", "H -6.47 3.81 9.04", "H -3.97 5.44 9.77", "H -5.52 6.08 9.20", "H -6.63 5.23 11.32", "H -5.07 4.61 11.88", "H -4.10 6.92 11.91", "H -5.59 6.89 12.89", "H -5.61 7.59 11.25", "O -3.89 -1.23 7.64", "C -3.99 -1.25 9.09", "C -3.58 0.08 9.69", "C -3.74 0.11 11.22", "C -3.30 1.43 11.84", "H -3.33 -2.06 9.46", "H -5.03 -1.50 9.36", "H -2.53 0.30 9.41", "H -4.20 0.88 9.23", "H -4.79 -0.10 11.47", "H -3.15 -0.72 11.66", "H -2.25 1.67 11.59", "H -3.39 1.41 12.94", "H -3.92 2.27 11.48"]}, "run_times": ["rev-vdW-DF2 relaxation of a molecule in VASP, with the learned potential PET-MAD-S choosing the steps, 2 runs (15 atoms): 256 to 331 s each on 32 vCPUs (AMD EPYC).", "single points of a molecule in VASP, in rev-vdW-DF2, optB88-vdW, BEEF-vdW (15 atoms): 272 s on 32 vCPUs (AMD EPYC).", "single points of a molecule in VASP, in r²SCAN+rVV10 (15 atoms): 201 s on 32 vCPUs (AMD EPYC).", "rev-vdW-DF2 relaxation of a molecule in VASP, with the learned potential PET-MAD-S choosing the steps (2 atoms): 160 s on 8 vCPUs (AMD EPYC).", "single points of a molecule in VASP, in rev-vdW-DF2, optB88-vdW, BEEF-vdW (2 atoms): 206 s on 8 vCPUs (AMD EPYC).", "single points of a molecule in VASP, in r²SCAN+rVV10 (2 atoms): 183 s on 8 vCPUs (AMD EPYC).", "search over packings with the learned potential PET-MAD-S and D3, 2 runs (52 to 56 atoms): 263 to 378 s each on 32 vCPUs (AMD EPYC).", "rev-vdW-DF2 relaxation in VASP, with the learned potential PET-MAD-S choosing the steps, 6 runs (52 to 56 atoms): 866 to 1,300 s each on 32 vCPUs (AMD EPYC, Intel Xeon).", "rev-vdW-DF2 relaxation in VASP, with the learned potential PET-MAD-S choosing the steps, 12 runs (16 to 30 atoms): 535 to 1,638 s each on 16 vCPUs (AMD EPYC, Intel Xeon).", "single points in VASP, in rev-vdW-DF2, optB88-vdW, BEEF-vdW, 4 runs (52 to 56 atoms): 1,442 to 2,375 s each on 32 vCPUs (AMD EPYC).", "single points in VASP, in rev-vdW-DF2, optB88-vdW, BEEF-vdW, 8 runs (16 to 30 atoms): 1,008 to 2,377 s each on 16 vCPUs (AMD EPYC).", "single points in VASP, in r²SCAN+rVV10, 6 runs (16 to 56 atoms): 610 to 1,761 s each on 32 vCPUs (AMD EPYC, Intel Xeon).", "single points in VASP, in rev-vdW-DF2, with spin, 2 runs (52 to 56 atoms): 459 to 540 s each on 32 vCPUs (AMD EPYC, Intel Xeon).", "search over packings with the learned potential PET-MAD-S and D3 (30 atoms): 110 s on 16 vCPUs (AMD EPYC).", "single points in VASP, in rev-vdW-DF2, with spin (30 atoms): 733 s on 16 vCPUs (AMD EPYC)."]}